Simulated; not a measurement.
{"formula": "BeAs2", "space_group": "C2/c", "property": "infrared spectrum", "method": {"name": "r²SCAN, from the harmonic vibrations at Γ and the Born charges", "program": "dft", "known_error": "In our tests of r²SCAN on 200 measured infrared and Raman lines of 41 crystals, half of the frequencies were within 1.6% and nine in ten within 7%, soft ones worst, but no intensity was compared with a measurement."}, "notes": ["By symmetry, the optical modes are 17Ag + 19Bg, seen in Raman spectra alone; and 16Au + 17Bu, seen in infrared spectra alone.", "Only a few kinds of bond are examined in naming a mode's motion, so it may also stretch others.", "The lines are at their harmonic, transverse frequencies. Stability away from Γ wasn't calculated. Intensities are areas, averaged over directions and for a mole of the formula as it's written. A relative one has the largest as 100, and is null where symmetry forbids the line. Brackets give the direction of the field that is absorbed. Only the main shares of the kinetic energy are given."], "structure": {"cell": {"a": 10.694, "b": 10.692, "c": 8.369, "beta": 108.61}, "sites": [["Be", "8f", 0.0826, 0.1862, 0.0755], ["Be", "8f", 0.17, 0.4389, 0.4242], ["As", "4e", 0, 0.0746, 0.25], ["As", "4e", 0, 0.5503, 0.25], ["As", "8f", 0.0798, 0.3125, 0.5705], ["As", "8f", 0.1691, 0.0627, 0.9273], ["As", "8f", 0.2381, 0.3122, 0.2504]], "relaxed_in": "r²SCAN", "starting_structure": "a guess, made by putting other elements into another crystal's structure, and relaxing or resizing it with learned potentials"}, "values": {"infrared_active_lines": 33, "strongest_line_cm-1": 536, "its_intensity_km_per_mol": 55.4, "total_intensity_km_per_mol": 206, "highest_polar_longitudinal_frequency_cm-1": 599, "lines": [{"frequency_cm-1": 76, "symmetry": "Bg", "relative_intensity": null, "raman_active": true, "kinetic_energy": "As 98%"}, {"frequency_cm-1": 80, "symmetry": "Ag", "relative_intensity": null, "raman_active": true, "kinetic_energy": "As 97%"}, {"frequency_cm-1": 81, "symmetry": "Bg", "relative_intensity": null, "raman_active": true, "kinetic_energy": "As 97%"}, {"frequency_cm-1": 85, "symmetry": "Ag", "relative_intensity": null, "raman_active": true, "kinetic_energy": "As 97%"}, {"frequency_cm-1": 86, "symmetry": "Bu (⊥ b)", "relative_intensity": 0, "raman_active": false, "kinetic_energy": "As 99%"}, {"frequency_cm-1": 96, "symmetry": "Au (∥ b)", "relative_intensity": 0, "raman_active": false, "kinetic_energy": "As 97%"}, {"frequency_cm-1": 102, "symmetry": "Bg", "relative_intensity": null, "raman_active": true, "kinetic_energy": "As 91%"}, {"frequency_cm-1": 103, "symmetry": "Ag", "relative_intensity": null, "raman_active": true, "kinetic_energy": "As 92%"}, {"frequency_cm-1": 107, "symmetry": "Bu (⊥ b)", "relative_intensity": 0, "raman_active": false, "kinetic_energy": "As 94%"}, {"frequency_cm-1": 107, "symmetry": "Au (∥ b)", "relative_intensity": 0, "raman_active": false, "kinetic_energy": "As 94%"}, {"frequency_cm-1": 110, "symmetry": "Bg", "relative_intensity": null, "raman_active": true, "kinetic_energy": "As 97%"}, {"frequency_cm-1": 112, "symmetry": "Ag", "relative_intensity": null, "raman_active": true, "kinetic_energy": "As 96%"}, {"frequency_cm-1": 119, "symmetry": "Bu (⊥ b)", "relative_intensity": 0, "raman_active": false, "kinetic_energy": "As 95%"}, {"frequency_cm-1": 124, "symmetry": "Au (∥ b)", "relative_intensity": 0, "raman_active": false, "kinetic_energy": "As 96%"}, {"frequency_cm-1": 125, "symmetry": "Bg", "relative_intensity": null, "raman_active": true, "kinetic_energy": "As 94%"}, {"frequency_cm-1": 132, "symmetry": "Bg", "relative_intensity": null, "raman_active": true, "kinetic_energy": "As 95%"}, {"frequency_cm-1": 132, "symmetry": "Ag", "relative_intensity": null, "raman_active": true, "kinetic_energy": "As 95%"}, {"frequency_cm-1": 136, "symmetry": "Bu (⊥ b)", "relative_intensity": 0, "raman_active": false, "kinetic_energy": "As 92%"}, {"frequency_cm-1": 155, "symmetry": "Bg", "relative_intensity": null, "raman_active": true, "kinetic_energy": "As 93%"}, {"frequency_cm-1": 155, "symmetry": "Ag", "relative_intensity": null, "raman_active": true, "kinetic_energy": "As 93%"}, {"frequency_cm-1": 156, "symmetry": "Au (∥ b)", "relative_intensity": 0, "raman_active": false, "kinetic_energy": "As 93%"}, {"frequency_cm-1": 158, "symmetry": "Bu (⊥ b)", "relative_intensity": 0, "raman_active": false, "kinetic_energy": "As 93%"}, {"frequency_cm-1": 182, "symmetry": "Bg", "relative_intensity": null, "raman_active": true, "kinetic_energy": "As 97%"}, {"frequency_cm-1": 183, "symmetry": "Au (∥ b)", "relative_intensity": 0, "raman_active": false, "kinetic_energy": "As 99%"}, {"frequency_cm-1": 191, "symmetry": "Bu (⊥ b)", "relative_intensity": 0, "raman_active": false, "kinetic_energy": "As 98%"}, {"frequency_cm-1": 215, "symmetry": "Bg", "relative_intensity": null, "raman_active": true, "kinetic_energy": "As 98%"}, {"frequency_cm-1": 221, "symmetry": "Ag", "relative_intensity": null, "raman_active": true, "kinetic_energy": "As 98%"}, {"frequency_cm-1": 222, "symmetry": "Bu (⊥ b)", "relative_intensity": 0, "raman_active": false, "kinetic_energy": "As 99%"}, {"frequency_cm-1": 222, "symmetry": "Au (∥ b)", "relative_intensity": 0, "raman_active": false, "kinetic_energy": "As 98%"}, {"frequency_cm-1": 235, "symmetry": "Ag", "relative_intensity": null, "raman_active": true, "kinetic_energy": "As 98%"}, {"frequency_cm-1": 236, "symmetry": "Bg", "relative_intensity": null, "raman_active": true, "kinetic_energy": "As 98%"}, {"frequency_cm-1": 241, "symmetry": "Au (∥ b)", "relative_intensity": 2, "raman_active": false, "kinetic_energy": "As 98%"}, {"frequency_cm-1": 247, "symmetry": "Bu (⊥ b)", "relative_intensity": 3, "raman_active": false, "kinetic_energy": "As 99%"}, {"frequency_cm-1": 250, "symmetry": "Ag", "relative_intensity": null, "raman_active": true, "kinetic_energy": "As 99%"}, {"frequency_cm-1": 251, "symmetry": "Au (∥ b)", "relative_intensity": 0, "raman_active": false, "kinetic_energy": "As 99%"}, {"frequency_cm-1": 253, "symmetry": "Bg", "relative_intensity": null, "raman_active": true, "kinetic_energy": "As 98%"}, {"frequency_cm-1": 256, "symmetry": "Ag", "relative_intensity": null, "raman_active": true, "kinetic_energy": "As 100%"}, {"frequency_cm-1": 257, "symmetry": "Au (∥ b)", "relative_intensity": 0, "raman_active": false, "kinetic_energy": "As 99%"}, {"frequency_cm-1": 259, "symmetry": "Bu (⊥ b)", "relative_intensity": 0, "raman_active": false, "kinetic_energy": "As 100%"}, {"frequency_cm-1": 261, "symmetry": "Bg", "relative_intensity": null, "raman_active": true, "kinetic_energy": "As 100%"}, {"frequency_cm-1": 263, "symmetry": "Au (∥ b)", "relative_intensity": 2, "raman_active": false, "kinetic_energy": "As 100%"}, {"frequency_cm-1": 264, "symmetry": "Bu (⊥ b)", "relative_intensity": 2, "raman_active": false, "kinetic_energy": "As 100%"}, {"frequency_cm-1": 265, "symmetry": "Ag", "relative_intensity": null, "raman_active": true, "kinetic_energy": "As 99%"}, {"frequency_cm-1": 266, "symmetry": "Bg", "relative_intensity": null, "raman_active": true, "kinetic_energy": "As 99%"}, {"frequency_cm-1": 277, "symmetry": "Bu (⊥ b)", "relative_intensity": 2, "raman_active": false, "kinetic_energy": "As 100%"}, {"frequency_cm-1": 483, "symmetry": "Bg", "relative_intensity": null, "raman_active": true, "kinetic_energy": "Be 93%", "motion": "stretches Be–As"}, {"frequency_cm-1": 486, "symmetry": "Ag", "relative_intensity": null, "raman_active": true, "kinetic_energy": "Be 95%", "motion": "stretches Be–As"}, {"frequency_cm-1": 487, "symmetry": "Bu (⊥ b)", "relative_intensity": 2, "raman_active": false, "kinetic_energy": "Be 92%", "motion": "stretches Be–As"}, {"frequency_cm-1": 488, "symmetry": "Bg", "relative_intensity": null, "raman_active": true, "kinetic_energy": "Be 94%", "motion": "stretches Be–As"}, {"frequency_cm-1": 489, "symmetry": "Au (∥ b)", "relative_intensity": 0, "raman_active": false, "kinetic_energy": "Be 96%", "motion": "stretches Be–As"}, {"frequency_cm-1": 490, "symmetry": "Ag", "relative_intensity": null, "raman_active": true, "kinetic_energy": "Be 96%", "motion": "stretches Be–As"}, {"frequency_cm-1": 492, "symmetry": "Bu (⊥ b)", "relative_intensity": 36, "raman_active": false, "kinetic_energy": "Be 95%", "motion": "stretches Be–As"}, {"frequency_cm-1": 493, "symmetry": "Au (∥ b)", "relative_intensity": 38, "raman_active": false, "kinetic_energy": "Be 95%", "motion": "stretches Be–As"}, {"frequency_cm-1": 505, "symmetry": "Ag", "relative_intensity": null, "raman_active": true, "kinetic_energy": "Be 92%", "motion": "stretches Be–As"}, {"frequency_cm-1": 506, "symmetry": "Au (∥ b)", "relative_intensity": 3, "raman_active": false, "kinetic_energy": "Be 91%", "motion": "stretches Be–As"}, {"frequency_cm-1": 506, "symmetry": "Bg", "relative_intensity": null, "raman_active": true, "kinetic_energy": "Be 91%", "motion": "stretches Be–As"}, {"frequency_cm-1": 506, "symmetry": "Bu (⊥ b)", "relative_intensity": 2, "raman_active": false, "kinetic_energy": "Be 91%", "motion": "stretches Be–As"}, {"frequency_cm-1": 527, "symmetry": "Bg", "relative_intensity": null, "raman_active": true, "kinetic_energy": "Be 94%", "motion": "stretches Be–As"}, {"frequency_cm-1": 531, "symmetry": "Ag", "relative_intensity": null, "raman_active": true, "kinetic_energy": "Be 94%", "motion": "stretches Be–As"}, {"frequency_cm-1": 531, "symmetry": "Au (∥ b)", "relative_intensity": 1, "raman_active": false, "kinetic_energy": "Be 98%", "motion": "stretches Be–As"}, {"frequency_cm-1": 536, "symmetry": "Bu (⊥ b)", "relative_intensity": 100, "raman_active": false, "kinetic_energy": "Be 94%", "motion": "stretches Be–As"}, {"frequency_cm-1": 576, "symmetry": "Bg", "relative_intensity": null, "raman_active": true, "kinetic_energy": "Be 94%", "motion": "stretches Be–As"}, {"frequency_cm-1": 577, "symmetry": "Bu (⊥ b)", "relative_intensity": 60, "raman_active": false, "kinetic_energy": "Be 95%", "motion": "stretches Be–As"}, {"frequency_cm-1": 586, "symmetry": "Ag", "relative_intensity": null, "raman_active": true, "kinetic_energy": "Be 96%", "motion": "stretches Be–As"}, {"frequency_cm-1": 588, "symmetry": "Au (∥ b)", "relative_intensity": 64, "raman_active": false, "kinetic_energy": "Be 92%", "motion": "stretches Be–As"}, {"frequency_cm-1": 591, "symmetry": "Bu (⊥ b)", "relative_intensity": 48, "raman_active": false, "kinetic_energy": "Be 91%", "motion": "stretches Be–As"}, {"frequency_cm-1": 593, "symmetry": "Bg", "relative_intensity": null, "raman_active": true, "kinetic_energy": "Be 90%", "motion": "stretches Be–As"}, {"frequency_cm-1": 594, "symmetry": "Ag", "relative_intensity": null, "raman_active": true, "kinetic_energy": "Be 91%", "motion": "stretches Be–As"}, {"frequency_cm-1": 599, "symmetry": "Au (∥ b)", "relative_intensity": 2, "raman_active": false, "kinetic_energy": "Be 97%", "motion": "stretches Be–As"}]}, "ground_state": {"method": "r²SCAN", "program": "dft", "energy_above_hull_meV_per_atom": 0, "magnetic_order": "none"}, "notes_on_the_results": {"notes": ["The Born charges, as means over directions and each element's atoms, are 0.74 for Be and −0.37 for As. A line's dipole needn't follow from the mean Born charges, since their principal values run from −0.85 to 0.42 for As.", "The remaining notes are on the crystal's structure and ground state.", "At its size, the gap in r²SCAN is typically 20 to 40% too narrow, by our tests, and can be under half the real one."]}, "run_times": {"this_property": ["r²SCAN DFPT Γ-point phonons, permittivity and Born charges with their ground state (24 atoms, 100 k-points, further k-points of its own for the field's response): 5.8 min on 16 vCPUs (AMD EPYC)."]}}